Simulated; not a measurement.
{"property": "nucleation of a metal on a surface: a small cluster, flat against heaped", "metal": "Pd", "atoms": 5, "substrate": "Ag(111)", "series": ["Pd clusters on Ag(111), by the number of atoms", "Clusters of 5 atoms on Ag(111), by the metal", "Clusters of 5 Pd atoms, by the substrate"], "slab": "The slab was cut from the bulk crystal, and its lowest 32 atoms are held. Its cell has 64 atoms.", "method": "Plane-wave PAW DFT, with a dipole correction, a 3×3 k-mesh and 0.15 eV of Gaussian smearing, from which the energies are extrapolated to none. r²SCAN+rVV10 (cutoff 450 eV) chose the structures. RPBE (420 eV) and PBEsol (420 eV) relaxed those again wherever they give a value, with no wider search. Each of these has its own lattice constant. In the DFT code each final energy had a search for lower electronic states with collinear spins, which doesn't try every magnetic order. There is no spin–orbit, zero-point or thermal term, and no vibrations were calculated. The free atom is in each method's lowest state, which needn't be the real atom's.", "search": "The learned potentials PET-MAD-S v1.6.0 and PET-OMat-S v1.0.0 (with D3) relaxed 200 random, grown and altered starts, and any that split or came within 4.3 Å of its periodic image was dropped. r²SCAN+rVV10 at 450 eV on a 2×2 k-mesh shifted off Γ began to relax 19 of their low structures, and went on with 7, of which 4 had the full settings. A potential also chose some of the relaxations' steps, but every structure here ends on DFT's own forces (at most 0.06 eV/Å, or 0.08 in the other relaxed methods).", "definitions": "A cluster is heaped if an atom sits on top of others, or stands over 1.2 Å above one and clearly further from the slab, so an upright one counts. Any other is called flat, and can be tilted, puckered or even three-dimensional. Either may be a saddle. One under which a bond of the slab has parted counts apart, as reacted. Reactions, alloying and defects weren't searched for. But for their difference, the energies are of the lower of flat and heaped, and a positive binding is a gain.", "known_errors": "This method missed our own marks against measurements. In r²SCAN+rVV10, dimers' binding on metals had a median error of 47% (0.09 eV; always guessing the measured median gives 34%), too strong in 6 of 14, with the right sign in 10 of 11 changes over 0.1 eV. Lone atoms' binding, nearly all on metals, had a median error of 26% (0.53 eV; always guessing the measured median gives 15%), too strong in 21 of 26, with the right sign in 48 of 62 changes over 0.1 eV. Whether the flat cluster of six is the lower gave the observed wetting in 50 of 59 pairs, and wrongly said 'wets' in 9 and 'does not wet' in 0, while guessing that metals alone are wetted gets 50. No nitride, silica or passivated face was among these. A search of twice the effort from another seed, on 25 random pairs of this sort, ended over 0.1 eV lower for 8 of 129 structures and as much higher for 1 (by at most 1.2 eV, or 11% of that one's binding against free atoms). It found 6 forms that the first hadn't, and missed 3. With a denser mesh (and a metal one layer thicker) or a wider sheet, the binding per atom of 12 clusters of four against free atoms moved by at most 0.09 eV (2%). Heaped less flat moved by at most 0.11 eV (10% of its mean size), but for one case whose new search missed the lowest heap, by 2.0 eV.", "doubts": ["Bulk Pd is magnetic in r²SCAN+rVV10 and RPBE, which the real metal isn't.", "Some of these results are doubtful; see the notes after them."], "energies_eV": {"heaped less flat, for the whole cluster (positive if flat is lower)": {"r²SCAN+rVV10": 0.86, "RPBE": 0.6, "PBEsol": 0.77}, "binding per atom, against lone adatoms": {"r²SCAN+rVV10": 0.55, "RPBE": 0.4, "PBEsol": 0.59}, "binding of the last atom, against a lone adatom": {"r²SCAN+rVV10": 0.81, "RPBE": 0.6, "PBEsol": 0.88}, "energy per atom over the bulk metal": {"r²SCAN+rVV10": 0.83, "RPBE": 0.62, "PBEsol": 0.88}, "binding per atom, against free atoms": {"r²SCAN+rVV10": 3.61, "RPBE": 2.47, "PBEsol": 3.57}, "binding against two clusters, of 3 and 2 atoms": {"r²SCAN+rVV10": 1.14, "RPBE": 0.84, "PBEsol": 1.24}}, "agreement_on_the_sign": {"heaped less flat, for the whole cluster (positive if flat is lower)": "all 3 methods agree", "binding per atom, against lone adatoms": "all 3 methods agree"}, "reacted_over_the_lowest_intact_in_r²SCAN+rVV10_eV": -0.54, "structures_in_r²SCAN+rVV10": {"surface_cell_ang": [[11.53, 0.0], [5.77, 9.99]], "flat": {"shape": "planar", "raised_atoms": 0, "distances_between_neighbours_ang": [2.68, 2.69, 2.69, 2.7, 2.7, 2.75, 2.75], "each_atom's_nearest_in_the_slab_ang": ["Ag 2.71, Ag 2.72, Ag 2.74", "Ag 2.71, Ag 2.72, Ag 2.74", "Ag 2.67, Ag 2.67, Ag 2.74", "Ag 2.72, Ag 2.72, Ag 2.73", "Ag 2.67, Ag 2.67, Ag 2.75"], "heights_over_the_clean_slab's_highest_atom_but_H_ang": [2.08, 2.08, 2.07, 2.04, 2.07], "largest_move_of_a_slab_atom_but_H_ang": 0.15, "bader_charge_e": -0.62, "atoms'_Hirshfeld_moments_muB": [0.0, 0.0, 0.0, 0.0, 0.0], "moment_of_the_cell_muB": 0.0, "work_function_eV": 4.62, "binding_within_the_cluster_lifted_off_and_frozen_eV": 8.16, "binding_of_that_frozen_cluster_to_the_slab_eV": 9.9, "distance_to_its_periodic_image_ang": 6.1, "atoms_from_its_middle_ang": ["Pd -0.55 -1.87 0.01", "Pd -1.89 0.46 0.01", "Pd 2.15 -1.88 0.00", "Pd 0.85 0.49 -0.03", "Pd -0.56 2.80 0.00"], "nearest_slab_atoms_ang": ["Ag -2.08 2.18 -2.10", "Ag 0.85 -2.89 -2.10", "Ag 2.38 -0.29 -2.14", "Ag 0.93 2.21 -2.14", "Ag -0.56 -0.33 -2.22", "Ag -3.50 -0.36 -2.02", "Ag -2.06 -2.85 -2.02", "Ag 3.76 -2.84 -2.00", "Ag -0.58 4.67 -2.00"]}, "heaped": {"shape": "three-dimensional", "raised_atoms": 1, "distances_between_neighbours_ang": [2.62, 2.62, 2.62, 2.62, 2.73, 2.74, 2.78, 2.78], "each_atom's_nearest_in_the_slab_ang": ["Ag 2.64, Ag 2.72, Ag 2.76", "Ag 2.63, Ag 2.71, Ag 2.75", "Ag 2.63, Ag 2.71, Ag 2.74", "Ag 4.24", "Ag 2.64, Ag 2.73, Ag 2.75"], "heights_over_the_clean_slab's_highest_atom_but_H_ang": [2.04, 2.02, 2.02, 3.78, 2.04], "largest_move_of_a_slab_atom_but_H_ang": 0.2, "bader_charge_e": -0.47, "atoms'_Hirshfeld_moments_muB": [0.0, 0.0, 0.0, 0.0, 0.0], "moment_of_the_cell_muB": 0.0, "work_function_eV": 4.51, "binding_within_the_cluster_lifted_off_and_frozen_eV": 9.51, "binding_of_that_frozen_cluster_to_the_slab_eV": 7.69, "distance_to_its_periodic_image_ang": 7.8, "atoms_from_its_middle_ang": ["Pd 0.53 -1.88 -0.34", "Pd -1.89 -0.49 -0.36", "Pd -0.52 1.88 -0.36", "Pd -0.01 0.01 1.40", "Pd 1.89 0.49 -0.34"], "nearest_slab_atoms_ang": ["Ag 0.74 1.25 -2.59", "Ag -0.71 -1.27 -2.59", "Ag -2.21 1.27 -2.39", "Ag 2.23 -1.29 -2.38", "Ag -0.72 3.77 -2.34", "Ag -3.63 -1.27 -2.34", "Ag 3.64 1.24 -2.33", "Ag 0.74 -3.78 -2.33"]}, "reacted": {"shape": "three-dimensional", "distances_between_neighbours_ang": [2.67, 2.7, 2.7, 2.71, 2.71, 2.72, 2.72, 2.73], "each_atom's_nearest_in_the_slab_ang": ["Ag 2.71, Ag 2.73", "Ag 2.72, Ag 2.73, Ag 2.73", "Ag 2.72, Ag 2.73, Ag 2.75", "Ag 2.76, Ag 2.77, Ag 2.77, Ag 2.90, Ag 2.91, Ag 2.91", "Ag 2.68, Ag 2.68, Ag 2.74"], "heights_over_the_clean_slab's_highest_atom_but_H_ang": [2.07, 2.09, 2.06, -0.15, 2.07], "slab_bonds_parted": {"Ag–Ag": 11}, "largest_move_of_a_slab_atom_but_H_ang": 2.92, "bader_charge_e": -0.62, "atoms'_Hirshfeld_moments_muB": [0.0, 0.0, 0.0, 0.0, 0.0], "moment_of_the_cell_muB": 0.0, "work_function_eV": 4.47, "distance_to_its_periodic_image_ang": 7.9, "atoms_from_its_middle_ang": ["Pd 0.80 -1.09 0.44", "Pd -1.87 -1.09 0.46", "Pd -0.54 1.28 0.43", "Pd -0.55 -0.33 -1.78", "Pd 2.16 1.24 0.45"], "nearest_slab_atoms_ang": ["Ag 0.89 2.21 -1.70", "Ag 2.37 -0.38 -1.68", "Ag 0.88 -2.86 -1.60", "Ag -1.97 -2.86 -1.60", "Ag -1.98 2.20 -1.68", "Ag -3.45 -0.38 -1.66", "Ag -3.28 1.25 0.56", "Ag 3.78 2.16 -1.57", "Ag -1.99 -1.18 -3.98", "Ag 0.89 -1.18 -3.98", "Ag -0.55 1.33 -4.00"]}}, "lone_adatom": {"binding_against_the_free_atom_eV": {"r²SCAN+rVV10": 3.07, "RPBE": 2.07, "PBEsol": 2.97}, "in_r²SCAN+rVV10": {"each_atom's_nearest_in_the_slab_ang": ["Ag 2.62, Ag 2.62, Ag 2.63"], "heights_over_the_clean_slab's_highest_atom_but_H_ang": [1.94], "largest_move_of_a_slab_atom_but_H_ang": 0.08, "bader_charge_e": -0.16, "atoms'_Hirshfeld_moments_muB": [0.0], "moment_of_the_cell_muB": 0.0, "work_function_eV": 4.46}}, "free_atom's_unpaired_electrons": {"r²SCAN+rVV10": 0.0, "RPBE": 0.0, "PBEsol": 0.0}, "bulk_metal_cohesive_energy_eV": {"r²SCAN+rVV10": 4.44, "RPBE": 3.09, "PBEsol": 4.44}, "clean_slab_in_r²SCAN+rVV10": {"work_function_eV": 4.53}, "other_runs": "Those of the lone adatom, the clean slab and the other references are in this pair's record of two atoms, and each smaller cluster's in its own.", "notes_on_the_results": {"doubts": ["With 4 and 5 Pd a reacted structure lies lower in r²SCAN+rVV10, so the intact ones that the energies use are only metastable."]}, "run_times": ["search for a cluster's structures on the learned potential PET-MAD-S v1.6.0 (69 atoms): 287 s on 8 vCPUs (Intel Xeon).", "search for a cluster's structures on the learned potential PET-OMat-S v1.0.0 (69 atoms): 331 s on 8 vCPUs (AMD EPYC).", "r²SCAN+rVV10 points of a first look at a cluster (first steps chosen on PET-MAD-S v1.6.0, corrected to them), in the DFT code, 9 runs (69 atoms): 17 to 21 s each on one H100.", "r²SCAN+rVV10 points of a first look at a cluster (first steps chosen on PET-OMat-S v1.0.0, corrected to them), in the DFT code, 10 runs (69 atoms): 15 to 52 s each on one H100.", "r²SCAN+rVV10 points that relax a cluster (first steps chosen on PET-MAD-S v1.6.0, corrected to them), in the DFT code (69 atoms): 17 s on one H100.", "r²SCAN+rVV10 points that relax a cluster, with the search for lower states (first steps chosen on PET-OMat-S v1.0.0, corrected to them), in the DFT code, 3 runs (69 atoms): 38 to 70 s each on one H100.", "r²SCAN+rVV10 points that relax a cluster, with the search for lower states (first steps chosen on PET-MAD-S v1.6.0, corrected to them), in the DFT code (69 atoms): 40 s on one H100.", "RPBE points that relax a cluster, with the search for lower states (first steps chosen on PET-OMat-S v1.0.0, corrected to them), in the DFT code (69 atoms): 27 s on one H100.", "PBEsol points that relax a cluster, with the search for lower states (first steps chosen on PET-OMat-S v1.0.0, corrected to them), in the DFT code (69 atoms): 30 s on one H100.", "r²SCAN+rVV10 single points of a cluster lifted off its slab, with the search for lower states, in the DFT code, 2 runs (5 atoms): 12 to 14 s each on one H100.", "RPBE points that relax a cluster, with the search for lower states (first steps chosen on PET-MAD-S v1.6.0, corrected to them), in the DFT code (69 atoms): 28 s on one H100.", "PBEsol points that relax a cluster, with the search for lower states (first steps chosen on PET-MAD-S v1.6.0, corrected to them), in the DFT code (69 atoms): 28 s on one H100."]}